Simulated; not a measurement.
{"series": "On MnCl₂(10-14), one Mn atom takes 2 of a neutral base", "what_changes": "the ligand", "about": "These values are gathered from the members' own records, and the series may have further members that aren't given here. A pair of members is compared in the methods that have both. The methods disagree on it if two put it in opposite orders, each by more than any stated margin, and it's otherwise too close to tell if one is within that margin. Signs are counted likewise. A percentage is null where the mean size is within the margin. Agreement between methods doesn't show that they're right.", "quantities": [{"quantity": "the energy to take up the last ligand, in eV", "methods_and_checks": ["A model of a step in thermal atomic layer etching. Materials and reagents are varied systematically, so this pair needn't be a known or workable etch. Each value is the energy of its equation's right side less the left, so a large positive one is a very unfavourable step. What isn't in square brackets is a gas. Each gas is the one written molecule, though some would condense or form dimers, as those of Al and Ga do strongly. Plane-wave PAW DFT, with no zero-point terms. Learned potentials proposed the structures, r²SCAN+rVV10 converged them, and any other method is a single point on those. RPBE has no dispersion term, so can put a state that dispersion binds, as it does a large adsorbed molecule, far too high. This sort of step hasn't been checked against measurements on surfaces. With two or more ligands on the atom, one search alone can miss a far lower form. "], "members": [{"member": "CH₃CN", "note": "[Mn with 1 CH₃CN] + CH₃CN → [Mn with 2 CH₃CN]. With 2 CH₃CN, 1 of the surface's own Cl has gone to a new site, and that state's energy includes this, on which the methods can differ much.", "r²SCAN+rVV10": -0.61, "HSE06-D3(BJ)": -0.55, "rev-vdW-DF2": -0.52, "RPBE": 0.07, "ωB97M-V": -0.59}, {"member": "CNCH₃", "note": "[Mn with 1 CNCH₃] + CNCH₃ → [Mn with 2 CNCH₃]. With 2 CNCH₃, 1 of the surface's own Cl has gone to a new site, and that state's energy includes this, on which the methods can differ much. By a learned potential, the surface with 2 CNCH₃ on its Mn atom is metastable by about 0.3 eV.", "r²SCAN+rVV10": -0.64, "HSE06-D3(BJ)": -0.58, "rev-vdW-DF2": -0.59, "RPBE": 0.02, "ωB97M-V": -0.57}, {"member": "CO", "note": "[Mn with 1 CO] + CO → [Mn with 2 CO]. With 2 CO, 1 of the surface's own Cl has gone to a new site, and that state's energy includes this, on which the methods can differ much. In r²SCAN+rVV10 the last CO's uptake costs energy. Only forms that hold it on this Mn atom were counted, so that state may be a forced one, whose energy includes the cost of opening the site, or a lower form was missed. The bonds that tie the atom to the surface fall from 5 to 4. By a learned potential, the surface with 2 CO on its Mn atom is metastable by about 0.6 eV.", "r²SCAN+rVV10": 0.22, "HSE06-D3(BJ)": 0.35, "rev-vdW-DF2": 0.22, "RPBE": 0.57, "ωB97M-V": 0.41}, {"member": "NH₃", "note": "[Mn with 1 NH₃] + NH₃ → [Mn with 2 NH₃]. With 2 NH₃, 1 of the surface's own Cl has gone to a new site, and that state's energy includes this, on which the methods can differ much.", "r²SCAN+rVV10": -0.76, "HSE06-D3(BJ)": -0.72, "rev-vdW-DF2": -0.71, "RPBE": -0.32, "ωB97M-V": -0.71}, {"member": "NMe₃", "note": "[Mn with 1 NMe₃] + NMe₃ → [Mn with 2 NMe₃]. With 2 NMe₃, 1 of the surface's own Cl has gone to a new site, and that state's energy includes this, on which the methods can differ much. NMe₃ is trimethylamine. By a learned potential, the surface with 2 NMe₃ on its Mn atom is metastable by about 0.7 eV.", "r²SCAN+rVV10": -0.38, "HSE06-D3(BJ)": -0.33, "rev-vdW-DF2": -0.37, "RPBE": 0.47, "ωB97M-V": -0.4}, {"member": "N₂H₄", "note": "[Mn with 1 N₂H₄] + N₂H₄ → [Mn with 2 N₂H₄]. With 1 N₂H₄, 1 of the surface's own Cl has gone to a new site, and that state's energy includes this, on which the methods can differ much. With 2 N₂H₄, 1 of the surface's own Cl has gone to a new site, and that state's energy includes this, on which the methods can differ much. RPBE is less sure here.", "r²SCAN+rVV10": -1.44, "HSE06-D3(BJ)": -1.36, "rev-vdW-DF2": -1.29, "RPBE": -0.74, "ωB97M-V": -1.45}, {"member": "PEt₃", "note": "[Mn with 1 PEt₃] + PEt₃ → [Mn with 2 PEt₃]. PEt₃ is triethylphosphine. By a learned potential, the surface with 2 PEt₃ on its Mn atom is metastable by about 0.9 eV.", "r²SCAN+rVV10": -0.59, "HSE06-D3(BJ)": -0.66, "rev-vdW-DF2": -0.57, "RPBE": 0.61, "ωB97M-V": -0.61}, {"member": "PF₃", "note": "[Mn with 1 PF₃] + PF₃ → [Mn with 2 PF₃]. With 2 PF₃, 1 of the surface's own Cl has gone to a new site, and that state's energy includes this, on which the methods can differ much. In r²SCAN+rVV10 the last PF₃'s uptake costs energy. Only forms that hold it on this Mn atom were counted, so that state may be a forced one, whose energy includes the cost of opening the site, or a lower form was missed. The bonds that tie the atom to the surface fall from 5 to 4. By a learned potential, the surface with 2 PF₃ on its Mn atom is metastable by about 0.8 eV.", "r²SCAN+rVV10": 0.24, "HSE06-D3(BJ)": 0.39, "rev-vdW-DF2": 0.4, "RPBE": 0.85, "ωB97M-V": 0.47}, {"member": "PMe₃", "note": "[Mn with 1 PMe₃] + PMe₃ → [Mn with 2 PMe₃]. With 2 PMe₃, 2 of the surface's own Cl have gone to new sites, and that state's energy includes this, on which the methods can differ much. PMe₃ is trimethylphosphine. By a learned potential, the surface with 2 PMe₃ on its Mn atom is metastable by about 0.6 eV.", "r²SCAN+rVV10": -0.62, "HSE06-D3(BJ)": -0.7, "rev-vdW-DF2": -0.62, "RPBE": 0.28, "ωB97M-V": -0.6}, {"member": "SMe₂", "note": "One of its states wasn't found as a sound minimum, though it may have one."}, {"member": "THF", "note": "[Mn with 1 THF] + THF → [Mn with 2 THF]. THF is tetrahydrofuran. By a learned potential, the surface with 2 THF on its Mn atom is metastable by about 0.5 eV.", "r²SCAN+rVV10": -0.52, "HSE06-D3(BJ)": -0.44, "rev-vdW-DF2": -0.43, "RPBE": 0.55, "ωB97M-V": -0.6}, {"member": "py", "note": "[Mn with 1 py] + pyridine → [Mn with 2 py]. With 2 py, 1 of the surface's own Cl has gone to a new site, and that state's energy includes this, on which the methods can differ much. py is pyridine. By a learned potential, the surface with 2 py on its Mn atom is metastable by about 0.8 eV.", "r²SCAN+rVV10": -0.51, "HSE06-D3(BJ)": -0.5, "rev-vdW-DF2": -0.49, "RPBE": 0.48, "ωB97M-V": -0.51}], "agreement": {"margin": 0.03, "all methods but RPBE": {"on_each_member's_sign": {"agree": 11, "disagree": 0}, "on_each_pair's_order": {"agree": 41, "disagree": 2, "too_close_to_tell": 12}}, "all methods": {"on_each_member's_sign": {"agree": 4, "disagree": 6, "too_close_to_tell": 1}, "on_each_pair's_order": {"agree": 35, "disagree": 10, "too_close_to_tell": 10}}, "HSE06-D3(BJ) against r²SCAN+rVV10": {"on_each_member's_sign": {"agree": 11, "disagree": 0}, "on_each_pair's_order": {"agree": 46, "disagree": 1, "too_close_to_tell": 8}, "mean_difference": 0.0464, "mean_absolute_difference_as_percent_of_the_mean_size": 12.4, "mean_absolute_difference_in_changes_between_members_as_percent_of_their_mean_size": 16.8}, "rev-vdW-DF2 against r²SCAN+rVV10": {"on_each_member's_sign": {"agree": 11, "disagree": 0}, "on_each_pair's_order": {"agree": 46, "disagree": 0, "too_close_to_tell": 9}, "mean_difference": 0.0582, "mean_absolute_difference_as_percent_of_the_mean_size": 9.8, "mean_absolute_difference_in_changes_between_members_as_percent_of_their_mean_size": 13.5}, "ωB97M-V against r²SCAN+rVV10": {"on_each_member's_sign": {"agree": 11, "disagree": 0}, "on_each_pair's_order": {"agree": 43, "disagree": 1, "too_close_to_tell": 11}, "mean_difference": 0.0409, "mean_absolute_difference_as_percent_of_the_mean_size": 10.9, "mean_absolute_difference_in_changes_between_members_as_percent_of_their_mean_size": 20.9}, "RPBE against r²SCAN+rVV10": {"on_each_member's_sign": {"agree": 4, "disagree": 6, "too_close_to_tell": 1}, "on_each_pair's_order": {"agree": 41, "disagree": 5, "too_close_to_tell": 9}, "mean_difference": 0.768, "mean_absolute_difference_as_percent_of_the_mean_size": 129.4, "mean_absolute_difference_in_changes_between_members_as_percent_of_their_mean_size": 63.8}}}, {"quantity": "the energy for the atom to leave with its ligands, in eV", "methods_and_checks": ["A model of a step in thermal atomic layer etching. Materials and reagents are varied systematically, so this pair needn't be a known or workable etch. Each value is the energy of its equation's right side less the left, so a large positive one is a very unfavourable step. What isn't in square brackets is a gas. Each gas is the one written molecule, though some would condense or form dimers, as those of Al and Ga do strongly. Plane-wave PAW DFT, with no zero-point terms. Learned potentials proposed the structures, r²SCAN+rVV10 converged them, and any other method is a single point on those. RPBE has no dispersion term, so can put a state that dispersion binds, as it does a large adsorbed molecule, far too high. This sort of step hasn't been checked against measurements on surfaces. With two or more ligands on the atom, one search alone can miss a far lower form. "], "members": [{"member": "CH₃CN", "note": "[Mn with 2 CH₃CN] → [vacancy] + MnCl₂(CH₃CN)₂. With 2 CH₃CN, 1 of the surface's own Cl has gone to a new site, and that state's energy includes this, on which the methods can differ much.", "r²SCAN+rVV10": 2.68, "HSE06-D3(BJ)": 2.88, "rev-vdW-DF2": 2.16, "RPBE": 0.31, "ωB97M-V": 2.99}, {"member": "CNCH₃", "note": "[Mn with 2 CNCH₃] → [vacancy] + MnCl₂(CNCH₃)₂. With 2 CNCH₃, 1 of the surface's own Cl has gone to a new site, and that state's energy includes this, on which the methods can differ much. By a learned potential, the surface with 2 CNCH₃ on its Mn atom is metastable by about 0.3 eV.", "r²SCAN+rVV10": 2.5, "HSE06-D3(BJ)": 2.76, "rev-vdW-DF2": 1.99, "RPBE": 0.17, "ωB97M-V": 2.85}, {"member": "CO", "note": "[Mn with 2 CO] → [vacancy] + MnCl₂(CO)₂. With 2 CO, 1 of the surface's own Cl has gone to a new site, and that state's energy includes this, on which the methods can differ much. In r²SCAN+rVV10 the last CO's uptake costs energy. Only forms that hold it on this Mn atom were counted, so that state may be a forced one, whose energy includes the cost of opening the site, or a lower form was missed. The bonds that tie the atom to the surface fall from 5 to 4. In r²SCAN+rVV10 another spin of MnCl₂(CO)₂ lies within 0.3 eV, which the other methods didn't calculate and may prefer. By a learned potential, the surface with 2 CO on its Mn atom is metastable by about 0.6 eV.", "r²SCAN+rVV10": 2.12, "HSE06-D3(BJ)": 2.37, "rev-vdW-DF2": 1.57, "RPBE": 0.07, "ωB97M-V": 2.47}, {"member": "NH₃", "note": "[Mn with 2 NH₃] → [vacancy] + MnCl₂(NH₃)₂. With 2 NH₃, 1 of the surface's own Cl has gone to a new site, and that state's energy includes this, on which the methods can differ much.", "r²SCAN+rVV10": 2.62, "HSE06-D3(BJ)": 2.78, "rev-vdW-DF2": 2.18, "RPBE": 0.61, "ωB97M-V": 2.81}, {"member": "NMe₃", "note": "[Mn with 2 NMe₃] → [vacancy] + MnCl₂(NMe₃)₂. With 2 NMe₃, 1 of the surface's own Cl has gone to a new site, and that state's energy includes this, on which the methods can differ much. By a learned potential, the surface with 2 NMe₃ on its Mn atom is metastable by about 0.7 eV.", "r²SCAN+rVV10": 2.01, "HSE06-D3(BJ)": 2.21, "rev-vdW-DF2": 1.64, "RPBE": -0.28, "ωB97M-V": 2.3}, {"member": "N₂H₄", "note": "[Mn with 2 N₂H₄] → [vacancy] + MnCl₂(N₂H₄)₂. With 2 N₂H₄, 1 of the surface's own Cl has gone to a new site, and that state's energy includes this, on which the methods can differ much.", "r²SCAN+rVV10": 3.16, "HSE06-D3(BJ)": 3.28, "rev-vdW-DF2": 2.65, "RPBE": 0.86, "ωB97M-V": 3.38}, {"member": "PEt₃", "note": "[Mn with 2 PEt₃] → [vacancy] + MnCl₂(PEt₃)₂. By a learned potential, the surface with 2 PEt₃ on its Mn atom is metastable by about 0.9 eV.", "r²SCAN+rVV10": 2.36, "HSE06-D3(BJ)": 2.7, "rev-vdW-DF2": 1.94, "RPBE": -0.58, "ωB97M-V": 2.77}, {"member": "PF₃", "note": "[Mn with 2 PF₃] → [vacancy] + MnCl₂(PF₃)₂. With 2 PF₃, 1 of the surface's own Cl has gone to a new site, and that state's energy includes this, on which the methods can differ much. In r²SCAN+rVV10 the last PF₃'s uptake costs energy. Only forms that hold it on this Mn atom were counted, so that state may be a forced one, whose energy includes the cost of opening the site, or a lower form was missed. The bonds that tie the atom to the surface fall from 5 to 4. By a learned potential, the surface with 2 PF₃ on its Mn atom is metastable by about 0.8 eV.", "r²SCAN+rVV10": 2.26, "HSE06-D3(BJ)": 2.42, "rev-vdW-DF2": 1.7, "RPBE": 0.04, "ωB97M-V": 2.47}, {"member": "PMe₃", "note": "[Mn with 2 PMe₃] → [vacancy] + MnCl₂(PMe₃)₂. With 2 PMe₃, 2 of the surface's own Cl have gone to new sites, and that state's energy includes this, on which the methods can differ much. By a learned potential, the surface with 2 PMe₃ on its Mn atom is metastable by about 0.6 eV.", "r²SCAN+rVV10": 2.43, "HSE06-D3(BJ)": 2.8, "rev-vdW-DF2": 2.04, "RPBE": -0.15, "ωB97M-V": 2.79}, {"member": "SMe₂", "note": "One of its states wasn't found as a sound minimum, though it may have one."}, {"member": "THF", "note": "[Mn with 2 THF] → [vacancy] + MnCl₂(THF)₂. By a learned potential, the surface with 2 THF on its Mn atom is metastable by about 0.5 eV.", "r²SCAN+rVV10": 2.44, "HSE06-D3(BJ)": 2.62, "rev-vdW-DF2": 1.98, "RPBE": -0.05, "ωB97M-V": 2.76}, {"member": "py", "note": "[Mn with 2 py] → [vacancy] + MnCl₂(py)₂. With 2 py, 1 of the surface's own Cl has gone to a new site, and that state's energy includes this, on which the methods can differ much. By a learned potential, the surface with 2 py on its Mn atom is metastable by about 0.8 eV.", "r²SCAN+rVV10": 2.19, "HSE06-D3(BJ)": 2.4, "rev-vdW-DF2": 1.77, "RPBE": -0.33, "ωB97M-V": 2.45}], "agreement": {"margin": 0.03, "all methods but RPBE": {"on_each_member's_sign": {"agree": 11, "disagree": 0}, "on_each_pair's_order": {"agree": 43, "disagree": 5, "too_close_to_tell": 7}}, "all methods": {"on_each_member's_sign": {"agree": 6, "disagree": 5}, "on_each_pair's_order": {"agree": 34, "disagree": 17, "too_close_to_tell": 4}}, "HSE06-D3(BJ) against r²SCAN+rVV10": {"on_each_member's_sign": {"agree": 11, "disagree": 0}, "on_each_pair's_order": {"agree": 48, "disagree": 2, "too_close_to_tell": 5}, "mean_difference": 0.223, "mean_absolute_difference_as_percent_of_the_mean_size": 9.2, "mean_absolute_difference_in_changes_between_members_as_percent_of_their_mean_size": 24.6}, "rev-vdW-DF2 against r²SCAN+rVV10": {"on_each_member's_sign": {"agree": 11, "disagree": 0}, "on_each_pair's_order": {"agree": 49, "disagree": 3, "too_close_to_tell": 3}, "mean_difference": -0.468, "mean_absolute_difference_as_percent_of_the_mean_size": 19.2, "mean_absolute_difference_in_changes_between_members_as_percent_of_their_mean_size": 21.7}, "ωB97M-V against r²SCAN+rVV10": {"on_each_member's_sign": {"agree": 11, "disagree": 0}, "on_each_pair's_order": {"agree": 47, "disagree": 1, "too_close_to_tell": 7}, "mean_difference": 0.297, "mean_absolute_difference_as_percent_of_the_mean_size": 12.2, "mean_absolute_difference_in_changes_between_members_as_percent_of_their_mean_size": 23.4}, "RPBE against r²SCAN+rVV10": {"on_each_member's_sign": {"agree": 6, "disagree": 5}, "on_each_pair's_order": {"agree": 42, "disagree": 11, "too_close_to_tell": 2}, "mean_difference": -2.37, "mean_absolute_difference_as_percent_of_the_mean_size": 97.5, "mean_absolute_difference_in_changes_between_members_as_percent_of_their_mean_size": 82.7}}}, {"quantity": "the energy of the whole removal from this site, in eV", "methods_and_checks": ["A model of a step in thermal atomic layer etching. Materials and reagents are varied systematically, so this pair needn't be a known or workable etch. Each value is the energy of its equation's right side less the left, so a large positive one is a very unfavourable step. What isn't in square brackets is a gas. Each gas is the one written molecule, though some would condense or form dimers, as those of Al and Ga do strongly. Plane-wave PAW DFT, with no zero-point terms. Learned potentials proposed the structures, r²SCAN+rVV10 converged them, and any other method is a single point on those. RPBE has no dispersion term, so can put a state that dispersion binds, as it does a large adsorbed molecule, far too high. This sort of step hasn't been checked against measurements on surfaces. With two or more ligands on the atom, one search alone can miss a far lower form. "], "members": [{"member": "CH₃CN", "note": "[surface] + 2 CH₃CN → [vacancy] + MnCl₂(CH₃CN)₂.", "r²SCAN+rVV10": 1.19, "HSE06-D3(BJ)": 1.5, "rev-vdW-DF2": 0.86, "RPBE": 0.04, "ωB97M-V": 1.54}, {"member": "CNCH₃", "note": "[surface] + 2 CNCH₃ → [vacancy] + MnCl₂(CNCH₃)₂.", "r²SCAN+rVV10": 0.92, "HSE06-D3(BJ)": 1.28, "rev-vdW-DF2": 0.5, "RPBE": -0.33, "ωB97M-V": 1.43}, {"member": "CO", "note": "[surface] + 2 CO → [vacancy] + MnCl₂(CO)₂. In r²SCAN+rVV10 another spin of MnCl₂(CO)₂ lies within 0.3 eV, which the other methods didn't calculate and may prefer.", "r²SCAN+rVV10": 1.91, "HSE06-D3(BJ)": 2.35, "rev-vdW-DF2": 1.42, "RPBE": 0.55, "ωB97M-V": 2.52}, {"member": "NH₃", "note": "[surface] + 2 NH₃ → [vacancy] + MnCl₂(NH₃)₂.", "r²SCAN+rVV10": 0.78, "HSE06-D3(BJ)": 1.03, "rev-vdW-DF2": 0.5, "RPBE": -0.34, "ωB97M-V": 1.03}, {"member": "NMe₃", "note": "[surface] + 2 NMe₃ → [vacancy] + MnCl₂(NMe₃)₂.", "r²SCAN+rVV10": 0.48, "HSE06-D3(BJ)": 0.76, "rev-vdW-DF2": 0.23, "RPBE": -0.12, "ωB97M-V": 0.67}, {"member": "N₂H₄", "note": "[surface] + 2 N₂H₄ → [vacancy] + MnCl₂(N₂H₄)₂.", "r²SCAN+rVV10": 0.43, "HSE06-D3(BJ)": 0.75, "rev-vdW-DF2": 0.17, "RPBE": -0.41, "ωB97M-V": 0.71}, {"member": "PEt₃", "note": "[surface] + 2 PEt₃ → [vacancy] + MnCl₂(PEt₃)₂.", "r²SCAN+rVV10": 0.32, "HSE06-D3(BJ)": 0.49, "rev-vdW-DF2": 0.03, "RPBE": -0.38, "ωB97M-V": 0.68}, {"member": "PF₃", "note": "[surface] + 2 PF₃ → [vacancy] + MnCl₂(PF₃)₂.", "r²SCAN+rVV10": 2.03, "HSE06-D3(BJ)": 2.37, "rev-vdW-DF2": 1.78, "RPBE": 0.98, "ωB97M-V": 2.55}, {"member": "PMe₃", "note": "[surface] + 2 PMe₃ → [vacancy] + MnCl₂(PMe₃)₂.", "r²SCAN+rVV10": 0.55, "HSE06-D3(BJ)": 0.77, "rev-vdW-DF2": 0.25, "RPBE": -0.38, "ωB97M-V": 0.96}, {"member": "SMe₂", "note": "[surface] + 2 SMe₂ → [vacancy] + MnCl₂(SMe₂)₂.", "r²SCAN+rVV10": 0.91, "HSE06-D3(BJ)": 1.18, "rev-vdW-DF2": 0.6, "RPBE": 0.01, "ωB97M-V": 1.25}, {"member": "THF", "note": "[surface] + 2 THF → [vacancy] + MnCl₂(THF)₂.", "r²SCAN+rVV10": 0.86, "HSE06-D3(BJ)": 1.18, "rev-vdW-DF2": 0.63, "RPBE": 0.18, "ωB97M-V": 1.06}, {"member": "py", "note": "[surface] + 2 pyridine → [vacancy] + MnCl₂(py)₂.", "r²SCAN+rVV10": 0.45, "HSE06-D3(BJ)": 0.69, "rev-vdW-DF2": 0.17, "RPBE": -0.4, "ωB97M-V": 0.69}], "agreement": {"margin": 0.03, "all methods but RPBE": {"on_each_member's_sign": {"agree": 11, "disagree": 0, "too_close_to_tell": 1}, "on_each_pair's_order": {"agree": 52, "disagree": 3, "too_close_to_tell": 11}}, "all methods": {"on_each_member's_sign": {"agree": 4, "disagree": 7, "too_close_to_tell": 1}, "on_each_pair's_order": {"agree": 46, "disagree": 8, "too_close_to_tell": 12}}, "HSE06-D3(BJ) against r²SCAN+rVV10": {"on_each_member's_sign": {"agree": 12, "disagree": 0}, "on_each_pair's_order": {"agree": 58, "disagree": 0, "too_close_to_tell": 8}, "mean_difference": 0.293, "mean_absolute_difference_as_percent_of_the_mean_size": 32.5, "mean_absolute_difference_in_changes_between_members_as_percent_of_their_mean_size": 13.4}, "rev-vdW-DF2 against r²SCAN+rVV10": {"on_each_member's_sign": {"agree": 11, "disagree": 0, "too_close_to_tell": 1}, "on_each_pair's_order": {"agree": 59, "disagree": 1, "too_close_to_tell": 6}, "mean_difference": -0.307, "mean_absolute_difference_as_percent_of_the_mean_size": 34.1, "mean_absolute_difference_in_changes_between_members_as_percent_of_their_mean_size": 13.0}, "ωB97M-V against r²SCAN+rVV10": {"on_each_member's_sign": {"agree": 12, "disagree": 0}, "on_each_pair's_order": {"agree": 57, "disagree": 1, "too_close_to_tell": 8}, "mean_difference": 0.355, "mean_absolute_difference_as_percent_of_the_mean_size": 39.3, "mean_absolute_difference_in_changes_between_members_as_percent_of_their_mean_size": 25.7}, "RPBE against r²SCAN+rVV10": {"on_each_member's_sign": {"agree": 4, "disagree": 7, "too_close_to_tell": 1}, "on_each_pair's_order": {"agree": 50, "disagree": 6, "too_close_to_tell": 10}, "mean_difference": -0.953, "mean_absolute_difference_as_percent_of_the_mean_size": 105.5, "mean_absolute_difference_in_changes_between_members_as_percent_of_their_mean_size": 45.9}}}, {"quantity": "the energy of the whole removal from the bulk crystal, in eV", "methods_and_checks": ["A model of a step in thermal atomic layer etching. Materials and reagents are varied systematically, so this pair needn't be a known or workable etch. Each value is the energy of its equation's right side less the left, so a large positive one is a very unfavourable step. What isn't in square brackets is a gas. Each gas is the one written molecule, though some would condense or form dimers, as those of Al and Ga do strongly. Plane-wave PAW DFT, with no zero-point terms. Learned potentials proposed the structures, r²SCAN+rVV10 converged them, and any other method is a single point on those. RPBE has no dispersion term, so can put a state that dispersion binds, as it does a large adsorbed molecule, far too high. This sort of step hasn't been checked against measurements on surfaces. With two or more ligands on the atom, one search alone can miss a far lower form. "], "members": [{"member": "CH₃CN", "note": "[Mn's share of the crystal] + 2 CH₃CN → MnCl₂(CH₃CN)₂.", "r²SCAN+rVV10": 0.67, "HSE06-D3(BJ)": 0.9, "rev-vdW-DF2": 0.45, "RPBE": -0.16, "ωB97M-V": 0.92}, {"member": "CNCH₃", "note": "[Mn's share of the crystal] + 2 CNCH₃ → MnCl₂(CNCH₃)₂.", "r²SCAN+rVV10": 0.4, "HSE06-D3(BJ)": 0.68, "rev-vdW-DF2": 0.08, "RPBE": -0.53, "ωB97M-V": 0.81}, {"member": "CO", "note": "[Mn's share of the crystal] + 2 CO → MnCl₂(CO)₂. In r²SCAN+rVV10 another spin of MnCl₂(CO)₂ lies within 0.3 eV, which the other methods didn't calculate and may prefer.", "r²SCAN+rVV10": 1.39, "HSE06-D3(BJ)": 1.74, "rev-vdW-DF2": 1.01, "RPBE": 0.35, "ωB97M-V": 1.9}, {"member": "NH₃", "note": "[Mn's share of the crystal] + 2 NH₃ → MnCl₂(NH₃)₂.", "r²SCAN+rVV10": 0.26, "HSE06-D3(BJ)": 0.43, "rev-vdW-DF2": 0.08, "RPBE": -0.54, "ωB97M-V": 0.41}, {"member": "NMe₃", "note": "[Mn's share of the crystal] + 2 NMe₃ → MnCl₂(NMe₃)₂.", "r²SCAN+rVV10": -0.04, "HSE06-D3(BJ)": 0.16, "rev-vdW-DF2": -0.18, "RPBE": -0.33, "ωB97M-V": 0.05}, {"member": "N₂H₄", "note": "[Mn's share of the crystal] + 2 N₂H₄ → MnCl₂(N₂H₄)₂.", "r²SCAN+rVV10": -0.09, "HSE06-D3(BJ)": 0.14, "rev-vdW-DF2": -0.24, "RPBE": -0.62, "ωB97M-V": 0.09}, {"member": "PEt₃", "note": "[Mn's share of the crystal] + 2 PEt₃ → MnCl₂(PEt₃)₂.", "r²SCAN+rVV10": -0.2, "HSE06-D3(BJ)": -0.11, "rev-vdW-DF2": -0.38, "RPBE": -0.58, "ωB97M-V": 0.06}, {"member": "PF₃", "note": "[Mn's share of the crystal] + 2 PF₃ → MnCl₂(PF₃)₂.", "r²SCAN+rVV10": 1.51, "HSE06-D3(BJ)": 1.77, "rev-vdW-DF2": 1.37, "RPBE": 0.77, "ωB97M-V": 1.94}, {"member": "PMe₃", "note": "[Mn's share of the crystal] + 2 PMe₃ → MnCl₂(PMe₃)₂.", "r²SCAN+rVV10": 0.03, "HSE06-D3(BJ)": 0.17, "rev-vdW-DF2": -0.16, "RPBE": -0.58, "ωB97M-V": 0.34}, {"member": "SMe₂", "note": "[Mn's share of the crystal] + 2 SMe₂ → MnCl₂(SMe₂)₂.", "r²SCAN+rVV10": 0.39, "HSE06-D3(BJ)": 0.58, "rev-vdW-DF2": 0.19, "RPBE": -0.2, "ωB97M-V": 0.64}, {"member": "THF", "note": "[Mn's share of the crystal] + 2 THF → MnCl₂(THF)₂.", "r²SCAN+rVV10": 0.34, "HSE06-D3(BJ)": 0.58, "rev-vdW-DF2": 0.22, "RPBE": -0.03, "ωB97M-V": 0.44}, {"member": "py", "note": "[Mn's share of the crystal] + 2 pyridine → MnCl₂(py)₂.", "r²SCAN+rVV10": -0.07, "HSE06-D3(BJ)": 0.09, "rev-vdW-DF2": -0.25, "RPBE": -0.61, "ωB97M-V": 0.07}], "agreement": {"margin": 0.03, "all methods but RPBE": {"on_each_member's_sign": {"agree": 7, "disagree": 5}, "on_each_pair's_order": {"agree": 52, "disagree": 3, "too_close_to_tell": 11}}, "all methods": {"on_each_member's_sign": {"agree": 2, "disagree": 9, "too_close_to_tell": 1}, "on_each_pair's_order": {"agree": 47, "disagree": 9, "too_close_to_tell": 10}}, "HSE06-D3(BJ) against r²SCAN+rVV10": {"on_each_member's_sign": {"agree": 8, "disagree": 3, "too_close_to_tell": 1}, "on_each_pair's_order": {"agree": 58, "disagree": 0, "too_close_to_tell": 8}, "mean_difference": 0.212, "mean_absolute_difference_as_percent_of_the_mean_size": 47.1, "mean_absolute_difference_in_changes_between_members_as_percent_of_their_mean_size": 13.1}, "rev-vdW-DF2 against r²SCAN+rVV10": {"on_each_member's_sign": {"agree": 11, "disagree": 0, "too_close_to_tell": 1}, "on_each_pair's_order": {"agree": 59, "disagree": 1, "too_close_to_tell": 6}, "mean_difference": -0.2, "mean_absolute_difference_as_percent_of_the_mean_size": 44.5, "mean_absolute_difference_in_changes_between_members_as_percent_of_their_mean_size": 13.1}, "ωB97M-V against r²SCAN+rVV10": {"on_each_member's_sign": {"agree": 7, "disagree": 4, "too_close_to_tell": 1}, "on_each_pair's_order": {"agree": 58, "disagree": 1, "too_close_to_tell": 7}, "mean_difference": 0.257, "mean_absolute_difference_as_percent_of_the_mean_size": 57.1, "mean_absolute_difference_in_changes_between_members_as_percent_of_their_mean_size": 25.9}, "RPBE against r²SCAN+rVV10": {"on_each_member's_sign": {"agree": 6, "disagree": 4, "too_close_to_tell": 2}, "on_each_pair's_order": {"agree": 52, "disagree": 7, "too_close_to_tell": 7}, "mean_difference": -0.638, "mean_absolute_difference_as_percent_of_the_mean_size": 141.9, "mean_absolute_difference_in_changes_between_members_as_percent_of_their_mean_size": 45.3}}}]}